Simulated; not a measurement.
{"property": "nucleation of a metal on a surface: a small cluster, flat against heaped", "metal": "Ta", "atoms": 4, "substrate": "bare WC(0001), ending in W", "series": ["Ta clusters on bare WC(0001), ending in W, by the number of atoms", "Clusters of 4 atoms on bare WC(0001), ending in W, by the metal", "Clusters of 4 Ta atoms, by the substrate"], "slab": "The slab was cut from the bulk crystal, with 7 atomic layers, and W outermost on both sides. The lowest 3 are held at the bulk's places. Its cell has 84 atoms.", "method": "Plane-wave PAW DFT, with a dipole correction, a 3×3 k-mesh and 0.15 eV of Gaussian smearing, from which the energies are extrapolated to none. r²SCAN+rVV10 (cutoff 450 eV) chose the structures. RPBE (420 eV) and PBEsol (420 eV) relaxed those again wherever they give a value, with no wider search. All are on r²SCAN+rVV10's lattice. In the DFT code each final energy had a search for lower electronic states with collinear spins, which doesn't try every magnetic order. There is no spin–orbit, zero-point or thermal term, and no vibrations were calculated. The free atom is in each method's lowest state, which needn't be the real atom's.", "search": "The learned potentials PET-MAD-S v1.6.0 and PET-OMat-S v1.0.0 (with D3) and a third one relaxed 450 random, grown and altered starts, and any that split or came within 4.3 Å of its periodic image was dropped. r²SCAN+rVV10 at 450 eV on a 2×2 k-mesh shifted off Γ began to relax 16 of their low structures, and went on with 3, of which 2 had the full settings. A potential also chose some of the relaxations' steps, but every structure here ends on DFT's own forces (at most 0.06 eV/Å, or 0.08 in the other relaxed methods).", "definitions": "A cluster is heaped if an atom sits on top of others, or stands over 1.2 Å above one and clearly further from the slab, so an upright one counts. Any other is called flat, and can be tilted, puckered or even three-dimensional. Either may be a saddle. One under which a bond of the slab has parted counts apart, as reacted. Reactions, alloying and defects weren't searched for. But for their difference, the energies are of the lower of flat and heaped, and a positive binding is a gain.", "known_errors": "This method missed our own marks against measurements. In r²SCAN+rVV10, dimers' binding on metals had a median error of 47% (0.09 eV; always guessing the measured median gives 34%), too strong in 6 of 14, with the right sign in 10 of 11 changes over 0.1 eV. Lone atoms' binding, nearly all on metals, had a median error of 26% (0.53 eV; always guessing the measured median gives 15%), too strong in 21 of 26, with the right sign in 48 of 62 changes over 0.1 eV. Whether the flat cluster of six is the lower gave the observed wetting in 50 of 59 pairs, and wrongly said 'wets' in 9 and 'does not wet' in 0, while guessing that metals alone are wetted gets 50. No nitride, silica or passivated face was among these. A search of twice the effort from another seed, on 25 random pairs of this sort, ended over 0.1 eV lower for 8 of 129 structures and as much higher for 1 (by at most 1.2 eV, or 11% of that one's binding against free atoms). It found 6 forms that the first hadn't, and missed 3. With a denser mesh (and a metal one layer thicker) or a wider sheet, the binding per atom of 12 clusters of four against free atoms moved by at most 0.09 eV (2%). Heaped less flat moved by at most 0.11 eV (10% of its mean size), but for one case whose new search missed the lowest heap, by 2.0 eV.", "energies_eV": {"heaped less flat, for the whole cluster (positive if flat is lower)": {"r²SCAN+rVV10": 1.2, "RPBE": 0.87, "PBEsol": 1.1}, "binding per atom, against lone adatoms": {"r²SCAN+rVV10": 0.66, "RPBE": 0.72, "PBEsol": 0.8}, "binding of the last atom, against a lone adatom": {"r²SCAN+rVV10": 1.0, "RPBE": 1.02, "PBEsol": 1.15}, "energy per atom over the bulk metal": {"r²SCAN+rVV10": 0.99, "RPBE": 0.92, "PBEsol": 0.98}, "binding per atom, against free atoms": {"r²SCAN+rVV10": 7.31, "RPBE": 6.56, "PBEsol": 7.96}, "binding against two clusters, of 2 and 2 atoms": {"r²SCAN+rVV10": 1.58, "RPBE": 1.54, "PBEsol": 1.68}}, "agreement_on_the_sign": {"heaped less flat, for the whole cluster (positive if flat is lower)": "all 3 methods agree", "binding per atom, against lone adatoms": "all 3 methods agree"}, "structures_in_r²SCAN+rVV10": {"surface_cell_ang": [[10.07, 0.0], [-5.04, 8.72]], "flat": {"shape": "planar", "raised_atoms": 0, "distances_between_neighbours_ang": [2.71, 2.73, 2.74, 2.76, 2.94], "each_atom's_nearest_in_the_slab_ang": ["W 2.60, W 2.60", "W 2.60, W 2.68", "W 2.61, W 2.68", "W 2.61, W 2.61"], "heights_over_the_clean_slab's_highest_atom_but_H_ang": [2.18, 2.2, 2.2, 2.19], "largest_move_of_a_slab_atom_but_H_ang": 0.08, "bader_charge_e": 0.54, "atoms'_Hirshfeld_moments_muB": [0.0, 0.0, 0.0, 0.0], "moment_of_the_cell_muB": 0.0, "work_function_eV": 3.29, "binding_within_the_cluster_lifted_off_and_frozen_eV": 12.16, "binding_of_that_frozen_cluster_to_the_slab_eV": 17.09, "distance_to_its_periodic_image_ang": 5.5, "atoms_from_its_middle_ang": ["Ta -1.16 -2.00 -0.01", "Ta 1.27 -0.74 0.01", "Ta -1.26 0.75 0.01", "Ta 1.15 1.99 0.00"], "nearest_slab_atoms_ang": ["W -2.55 -1.46 -2.14", "W 0.01 -2.93 -2.14", "W -0.02 -0.05 -2.15", "W 2.52 1.39 -2.13", "W -0.06 2.88 -2.13", "W -2.60 1.46 -2.21", "W 2.56 -1.52 -2.21"]}, "heaped": {"shape": "three-dimensional", "raised_atoms": 1, "distances_between_neighbours_ang": [2.46, 2.46, 2.46, 3.03, 3.03, 3.03], "each_atom's_nearest_in_the_slab_ang": ["W 2.72, W 2.74, W 2.74", "W 2.72, W 2.74, W 2.74", "W 4.21", "W 2.72, W 2.74, W 2.74"], "heights_over_the_clean_slab's_highest_atom_but_H_ang": [2.18, 2.18, 3.9, 2.18], "largest_move_of_a_slab_atom_but_H_ang": 0.04, "bader_charge_e": 0.73, "atoms'_Hirshfeld_moments_muB": [0.0, 0.0, 0.0, 0.0], "moment_of_the_cell_muB": 0.0, "work_function_eV": 3.59, "binding_within_the_cluster_lifted_off_and_frozen_eV": 13.68, "binding_of_that_frozen_cluster_to_the_slab_eV": 14.38, "distance_to_its_periodic_image_ang": 7.6, "atoms_from_its_middle_ang": ["Ta -1.75 0.00 -0.43", "Ta 0.88 1.52 -0.43", "Ta 0.00 0.00 1.29", "Ta 0.88 -1.52 -0.43"], "nearest_slab_atoms_ang": ["W -3.39 0.00 -2.61", "W 1.69 -2.93 -2.61", "W 1.69 2.93 -2.61", "W -0.84 -1.45 -2.57", "W 1.67 0.00 -2.57", "W -0.84 1.45 -2.57"]}}, "lone_adatom": {"binding_against_the_free_atom_eV": {"r²SCAN+rVV10": 6.66, "RPBE": 5.84, "PBEsol": 7.16}, "in_r²SCAN+rVV10": {"each_atom's_nearest_in_the_slab_ang": ["W 2.59, W 2.60, W 2.60"], "heights_over_the_clean_slab's_highest_atom_but_H_ang": [1.96], "largest_move_of_a_slab_atom_but_H_ang": 0.05, "bader_charge_e": 0.34, "atoms'_Hirshfeld_moments_muB": [0.0], "moment_of_the_cell_muB": 0.0, "work_function_eV": 4.11}}, "free_atom's_unpaired_electrons": {"r²SCAN+rVV10": 3.0, "RPBE": 3.0, "PBEsol": 3.0}, "bulk_metal_cohesive_energy_eV": {"r²SCAN+rVV10": 8.31, "RPBE": 7.48, "PBEsol": 8.93}, "clean_slab_in_r²SCAN+rVV10": {"work_function_eV": 5.18}, "other_runs": "Those of the lone adatom, the clean slab and the other references are in this pair's record of two atoms, and each smaller cluster's in its own.", "run_times": ["relaxations with a learned potential, and not DFT, 5 runs (88 atoms): 1 to 12 s each on one shared H100.", "search for a cluster's structures on the learned potential PET-MAD-S v1.6.0 (88 atoms): 312 s on 8 vCPUs (Intel Xeon).", "search for a cluster's structures on the learned potential PET-OMat-S v1.0.0 (88 atoms): 285 s on 8 vCPUs (Intel Xeon).", "r²SCAN+rVV10 points of a first look at a cluster, in the DFT code, 8 runs (88 atoms): 64 to 130 s each on 8 vCPUs (AMD EPYC 9755, Intel Xeon).", "r²SCAN+rVV10 points of a first look at a cluster (first steps chosen on PET-MAD-S v1.6.0, corrected to them), in the DFT code, 5 runs (88 atoms): 83 to 120 s each on 8 vCPUs (AMD EPYC 9755, Intel Xeon).", "r²SCAN+rVV10 points of a first look at a cluster (first steps chosen on PET-OMat-S v1.0.0, corrected to them), in the DFT code, 3 runs (88 atoms): 84 to 158 s each on 8 vCPUs (Intel Xeon).", "r²SCAN+rVV10 points that relax a cluster (first steps chosen on PET-MAD-S v1.6.0, corrected to them), in the DFT code (88 atoms): 383 s on 8 vCPUs (AMD EPYC 9755).", "r²SCAN+rVV10 points that relax a cluster, with the search for lower states, in the DFT code (88 atoms): 1,182 s on 16 vCPUs (Intel Xeon 6975P-C).", "r²SCAN+rVV10 points that relax a cluster, with the search for lower states (first steps chosen on PET-OMat-S v1.0.0, corrected to them), in the DFT code (88 atoms): 1,033 s on 16 vCPUs (Intel Xeon 6975P-C).", "RPBE points that relax a cluster, with the search for lower states, in the DFT code (88 atoms): 454 s on 16 vCPUs (Intel Xeon 6975P-C).", "PBEsol points that relax a cluster, with the search for lower states, in the DFT code (88 atoms): 719 s on 16 vCPUs (Intel Xeon).", "r²SCAN+rVV10 single points of a cluster lifted off its slab, with the search for lower states, in the DFT code, 2 runs (4 atoms): 376 to 389 s each on 8 vCPUs (Intel Xeon).", "RPBE points that relax a cluster, with the search for lower states (first steps chosen on PET-OMat-S v1.0.0, corrected to them), in the DFT code (88 atoms): 426 s on 16 vCPUs (Intel Xeon).", "PBEsol points that relax a cluster, with the search for lower states (first steps chosen on PET-OMat-S v1.0.0, corrected to them), in the DFT code (88 atoms): 775 s on 16 vCPUs (Intel Xeon)."]}